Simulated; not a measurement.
{"material": "R-3m BaGeF₆(11-20) on F-43m AlSb(100)", "family": "junctions of semiconductors and insulators", "design": {"substrate": "AlSb", "film": "BaGeF6", "fit": 1}, "method": "One abrupt interface between two stoichiometric slabs in vacuum, at 0 K, with the film strained to the substrate. Indices are on the axes of each space group's standard setting. Each crystal was relaxed beforehand in r²SCAN+rVV10 in VASP. The learned potential PET-MAD ranked its faces and endings, and with D3 chose the arrangement, and but for magnetic metals and some other magnets set the film's thinning and inner displacements and each slab's far face, which DFT holds as they are. r²SCAN+rVV10 in our DFT code (PAW, 480 eV, dipole correction) relaxed up to 6 Å on each side of the interface, and the same atoms of each slab alone, for up to three pairs of endings. The values are those of the pair with the highest work of separation less the cost of its two cuts, which is the potential's less what the bare slabs gain in DFT. Band edges are those of the unstrained bulk crystals in HSE06, plus any spin–orbit shift from r²SCAN in VASP, lined up by the atoms' potentials in each slab's middle, and followed to the interface along any field there.", "check_against_measurements": {"summary": "The valence offsets were compared with published measurements on 103 pairs, whatever face was measured, and the conduction offsets on 40, many of them derived from measured gaps. They were 0.91 and 0.93 eV off (root mean square). Half of the valence offsets were within 0.38 eV, but 19 missed by over 1 eV, and the worst by 3.9 eV. Sorted afterwards, those with a face that is said to be made neutral by a partly filled plane, or with a warning of a field, did no better than predicting no change, and those with a gap of over 6 eV were about 1.2 eV off. The work and the dipole are unchecked. About a fifth of the library was added after this comparison: most of its magnets, ordered alloys and semimetals, every crystal of over 24 atoms, and those with Pr, Nd or a noble gas.", "properties": {"valence offset": {"bar": "missed, with a mean error in a change of 0.92 eV, against a bar of 0.35 and 1.76 for predicting no change", "least_change_taken_as_resolved": "0.95 eV"}, "conduction offset": {"bar": "missed, with a mean error in a change of 0.70 eV, against a bar of 0.35 and 1.42 for predicting no change", "least_change_taken_as_resolved": "0.95 eV"}}}, "known_limit": "Our DFT code often warns that a k-mesh, which is shifted off Γ, lacks the crystal's symmetry. For 107 bulk crystals with that warning, the HSE06 gaps were within 0.1 eV of VASP's. Its effect on the slabs is untested.", "warnings": ["Nothing tests how far the two crystals would react in time, or whether this interface could be grown. Other faces, endings or oxygen contents can give very different values."], "caution": "Some of these results are doubtful; see the notes after them.", "substrate": {"formula": "AlSb", "space_group": "F-43m", "lattice_lengths_A": [6.165, 6.165, 6.165], "face": "(100)", "cells_in_the_ending": 2, "outer_planes_before_relaxing": "Al, Sb₂ at 1.5 Å", "on_the_relaxed_bare_face": "each element's outermost atom lies at a depth of 0.0 Å for Sb and 0.2 Å for Al", "hse06_gap_eV": 1.55, "r2scan_rvv10_gap_without_spin_orbit_coupling_eV": 1.45, "spin_orbit_coupling_included": true, "bare_ionisation_energy_eV": 5.06, "bare_electron_affinity_eV": 3.51}, "film": {"formula": "BaGeF6", "space_group": "R-3m", "lattice_lengths_A": [7.271, 7.271, 7.058], "face": "(11-20)", "cells_in_the_ending": 1, "outer_planes_before_relaxing": "F₂, BaGeF₂ at 1.3 Å, F₂ at 2.5 Å", "on_the_relaxed_bare_face": "each element's outermost atom lies at a depth of 0.0 Å for F, 1.2 Å for Ge and 1.4 Å for Ba", "note": "The lattice lengths are the unstrained crystal's, and the bare levels the strained film's.", "hse06_gap_eV": 8.56, "r2scan_rvv10_gap_without_spin_orbit_coupling_eV": 7.0, "spin_orbit_coupling_included": true, "bare_ionisation_energy_eV": 10.75, "bare_electron_affinity_eV": 2.19}, "fit": "4 cells of BaGeF₆(11-20) on 6 of AlSb(100), with [2-201] along [01-1], in 114.0 Å² and 256 atoms; the film is strained by +0.9% and −4.6% in the plane and +1.6% along its normal", "values": {"valence_offset_eV": -7.16, "conduction_offset_eV": -0.16, "work_of_separation_J_per_m2": 0.31, "shortest_distance_across_A": 2.0, "interface_dipole_eV": -1.47, "alignment": "staggered (type II), with the lower conduction edge in BaGeF₆ and the higher valence edge in AlSb"}, "standard_errors": {}, "definitions": {"valence_offset_eV": "The film's valence edge less the substrate's.", "conduction_offset_eV": "The film's conduction edge less the substrate's.", "work_of_separation_J_per_m2": "The energy to part the interface into two relaxed slabs, with the film still strained.", "shortest_distance_across_A": "The shortest distance between an atom of the substrate and one of the film.", "interface_dipole_eV": "How far joining raises the film's levels against the substrate's, from where a common vacuum level puts them."}, "search": ["the learned potential PET-MAD, with D3's dispersion, relaxed 32 placings of 2 pairs of endings, and has a work of separation of 0.49 J/m² for this one", "AlSb(100) is made neutral by a partly filled outer plane, and ends, before relaxing and in 2 cells of its face, in Al, Sb₂ at 1.5 Å", "BaGeF₆ ends, before relaxing and in one cell of its face, in F₂, BaGeF₂ at 1.3 Å, F₂ at 2.5 Å"], "other_endings": ["in the same DFT with AlSb ending in Sb, Al₂ at 1.5 Å, which ranks 0.45 J/m² behind: valence offset −4.74 eV, conduction offset +2.27 eV, dipole +0.35 eV and work of separation 0.19 J/m², with a bare ionisation energy of 5.66 eV for AlSb and F–Sb nearest across (its joined cell's furthest atom, of Sb, moved 0.92 Å; less sure, for states deep in a bare slab's gap)"], "bonding": "shortest distance across 2.00 Å (F–Al, the film's atom first); contacts within 1.17 times their covalent radii and 0.7 Å of both atoms' shortest: F–Al 2.6 per nm² at 2.00–2.07 Å, Ba–Sb 1.8 per nm² at 3.96–3.98 Å", "structure": {"cell_A": [[0.0, 8.719, 0.0], [-13.078, -4.359, 0.0], [0.0, 0.0, 56.0]], "symbols": "Al Sb Sb Al Al Sb Sb Al Al Sb Sb Al Al Sb Sb Al Al Sb Sb Al Al Sb Sb Al Al Sb Sb Al Al Sb Sb Al Al Sb Sb Al Al Sb Sb Al Al Sb Sb Al Al Sb Sb Al Al Sb Sb Al Al Sb Sb Al Al Sb Sb Al Al Sb Sb Al Al Sb Sb Al Al Sb Sb Al Al Sb Sb Al Al Sb Sb Al Al Sb Sb Al Al Sb Sb Al Al Sb Sb Al Al Sb Sb Al F F Ba Ge F F F F F F Ba Ge F F F F F F Ba Ge F F F F F F Ba Ge F F F F F F Ba Ge F F F F F F Ba Ge F F F F F F Ba Ge F F F F F F Ba Ge F F F F F F Ba Ge F F F F F F Ba Ge F F F F F F Ba Ge F F F F F F Ba Ge F F F F F F Ba Ge F F F F F F Ba Ge F F F F F F Ba Ge F F F F F F Ba Ge F F F F F F Ba Ge F F F F F F Ba Ge F F F F F F Ba Ge F F F F F F Ba Ge F F F F", "substrate_atoms": 96, "positions_from_the_learned_potential_A": [[-8.71, 0.04, 7.86], [-6.8, 4.37, 7.12], [-10.62, 4.37, 7.12], [-6.52, 2.19, 8.7], [-10.89, 2.19, 8.7], [-8.71, 2.14, 10.29], [-8.71, -2.14, 10.3], [-8.72, -0.0, 11.83], [-8.72, 4.36, 11.83], [-6.54, 4.36, 13.37], [-10.9, 4.36, 13.37], [-6.54, 2.18, 14.92], [-10.9, 2.18, 14.92], [-8.72, 2.18, 16.46], [-8.72, -2.18, 16.46], [-8.72, -0.0, 18.0], [-8.72, 4.36, 18.0], [-6.54, 4.36, 19.54], [-10.9, 4.36, 19.54], [-6.54, 2.18, 21.08], [-10.9, 2.18, 21.08], [-8.72, 2.18, 22.62], [-8.72, -2.18, 22.62], [-8.72, -0.0, 24.16], [-8.72, 4.36, 24.16], [-6.55, 4.42, 25.69], [-10.89, 4.29, 25.68], [-6.55, 2.18, 27.18], [-10.91, 2.12, 27.31], [-8.66, 1.68, 28.74], [-8.81, -2.06, 28.88], [-8.69, 4.12, 29.49], [-13.07, -4.32, 7.86], [-11.16, 0.01, 7.12], [-1.9, 4.37, 7.12], [-10.88, -2.17, 8.7], [-2.18, 2.19, 8.7], [-13.07, -2.22, 10.29], [-13.07, 2.22, 10.3], [-0.0, 0.0, 11.83], [-0.0, 4.36, 11.83], [-10.9, 0.0, 13.37], [-2.18, 4.36, 13.37], [-10.9, -2.18, 14.92], [-2.18, 2.18, 14.92], [-13.08, -2.18, 16.46], [-13.08, 2.18, 16.46], [-13.08, -4.36, 18.0], [0.0, 4.36, 18.0], [-10.9, 0.0, 19.54], [-2.18, 4.36, 19.54], [-10.9, -2.18, 21.08], [-2.18, 2.18, 21.08], [0.0, 2.18, 22.62], [0.0, 6.54, 22.62], [0.0, 8.72, 24.16], [-0.0, 4.36, 24.16], [-10.91, -0.03, 25.68], [-2.17, 4.39, 25.68], [-10.92, -2.24, 27.21], [-2.18, 2.24, 27.31], [-13.04, -2.47, 28.79], [-0.03, 6.81, 28.83], [-13.04, -0.02, 29.68], [-4.35, 4.4, 7.86], [-2.44, 0.01, 7.12], [-6.26, 0.01, 7.12], [-2.16, 6.55, 8.7], [-6.54, -2.17, 8.7], [-4.35, 6.5, 10.29], [-4.35, 2.22, 10.3], [-4.36, 4.36, 11.83], [-4.36, 0.0, 11.83], [-2.18, 0.0, 13.37], [-6.54, 0.0, 13.37], [-2.18, 6.54, 14.92], [-6.54, -2.18, 14.92], [-4.36, 6.54, 16.46], [-4.36, 2.18, 16.46], [-4.36, 4.36, 18.0], [-4.36, 0.0, 18.0], [-2.18, 0.0, 19.54], [-6.54, 0.0, 19.54], [-2.18, 6.54, 21.08], [-6.54, 6.54, 21.08], [-4.36, 6.54, 22.62], [-4.36, 2.18, 22.62], [-4.36, 4.36, 24.16], [-4.36, 0.0, 24.16], [-2.19, 0.07, 25.69], [-6.53, -0.06, 25.69], [-2.15, 6.58, 27.23], [-6.53, 6.54, 27.39], [-4.26, 6.39, 28.87], [-4.44, 2.67, 28.74], [-4.29, 0.21, 29.48], [-4.45, 0.8, 48.88], [-1.87, 1.31, 48.88], [-3.16, 5.42, 47.51], [-3.16, 1.05, 47.69], [-2.62, -0.69, 47.66], [-3.69, 2.8, 47.66], [-1.95, 1.37, 46.37], [-4.36, 0.74, 46.37], [-2.75, 6.7, 45.12], [-3.56, 4.12, 45.12], [-4.79, -0.58, 43.92], [-1.52, 7.05, 43.86], [-4.21, 2.07, 43.88], [-2.1, 0.04, 43.88], [-3.58, 4.13, 42.6], [-2.73, 6.7, 42.6], [-4.37, 0.7, 41.45], [-1.95, 1.41, 41.45], [-3.16, 5.42, 40.18], [-3.16, 1.05, 40.18], [-2.55, -0.66, 40.18], [-3.77, 2.76, 40.18], [-1.95, 1.4, 38.91], [-4.36, 0.7, 38.91], [-2.73, 6.69, 37.76], [-3.58, 4.13, 37.76], [-4.79, -0.58, 36.61], [-1.52, 7.04, 36.49], [-4.21, 2.07, 36.43], [-2.1, 0.03, 36.45], [-3.56, 4.1, 35.21], [-2.75, 6.71, 35.21], [-4.42, 0.63, 33.85], [-1.97, 1.38, 34.02], [-12.97, 4.33, 32.85], [-3.11, 1.01, 32.71], [-2.55, -0.72, 32.69], [-3.77, 2.69, 32.59], [-1.9, 1.33, 31.48], [-4.34, 0.53, 31.34], [-7.72, -2.47, 48.88], [-5.14, 6.76, 48.88], [-6.43, 2.15, 47.51], [-6.43, 6.5, 47.69], [-5.89, 4.76, 47.66], [-6.96, -0.47, 47.66], [-5.22, 6.82, 46.37], [-7.63, -2.53, 46.37], [-6.02, 3.44, 45.12], [-6.83, 0.85, 45.12], [-8.06, 4.87, 43.92], [-4.79, 3.78, 43.86], [-7.48, -1.2, 43.88], [-5.37, 5.49, 43.88], [-6.85, 0.86, 42.6], [-6.0, 3.43, 42.6], [-7.64, 6.15, 41.45], [-5.21, 6.86, 41.45], [-6.43, 2.15, 40.18], [-6.43, 6.5, 40.18], [-5.82, 4.79, 40.18], [-7.04, -0.5, 40.18], [-5.22, 6.85, 38.91], [-7.63, 6.15, 38.91], [-6.0, 3.42, 37.76], [-6.85, 0.86, 37.76], [-8.06, 4.88, 36.61], [-4.8, 3.78, 36.5], [-7.49, -1.18, 36.46], [-5.37, 5.48, 36.49], [-6.82, 0.87, 35.24], [-6.03, 3.45, 35.22], [-7.67, -2.56, 34.15], [-5.23, 6.8, 34.2], [-3.24, 5.42, 32.9], [-6.44, 6.51, 32.91], [-5.87, 4.76, 32.8], [-7.0, -0.46, 32.88], [-5.16, 6.88, 31.74], [-7.67, -2.52, 31.68], [-10.99, 2.98, 48.88], [-8.41, 3.49, 48.88], [-9.7, -1.12, 47.51], [-9.7, 3.23, 47.69], [-9.16, 1.49, 47.66], [-10.23, 4.98, 47.66], [-8.49, 3.55, 46.37], [-10.9, 2.92, 46.37], [-9.29, 0.17, 45.12], [-10.1, -2.42, 45.12], [-11.33, 1.6, 43.92], [-8.06, 0.51, 43.86], [-10.75, 4.25, 43.88], [-8.64, 2.22, 43.88], [-10.12, -2.41, 42.6], [-9.27, 0.16, 42.6], [-10.91, 2.88, 41.45], [-8.48, 3.59, 41.45], [-9.7, -1.12, 40.18], [-9.7, 3.23, 40.18], [-9.09, 1.52, 40.18], [-10.3, 4.94, 40.18], [-8.49, 3.58, 38.91], [-10.9, 2.88, 38.91], [-9.27, 0.16, 37.76], [-10.12, -2.41, 37.76], [-11.33, 1.61, 36.61], [-8.06, 0.52, 36.5], [-10.75, 4.26, 36.44], [-8.64, 2.23, 36.45], [-10.11, -2.4, 35.22], [-9.29, 0.21, 35.2], [-10.91, 2.88, 33.99], [-8.45, 3.61, 33.87], [-6.43, 2.15, 32.92], [-9.75, 3.28, 32.7], [-9.1, 1.6, 32.54], [-10.29, 5.01, 32.73], [-8.5, 3.8, 31.35], [-10.97, 3.01, 31.46], [-1.18, 4.07, 48.88], [-11.68, 0.22, 48.88], [-12.97, 4.33, 47.51], [-12.97, -0.04, 47.69], [-12.43, -1.78, 47.66], [-0.42, 6.07, 47.66], [-11.76, 0.28, 46.37], [-1.09, 4.01, 46.37], [-12.56, -3.1, 45.12], [-0.29, 7.39, 45.12], [-1.52, 2.69, 43.92], [-11.33, -2.76, 43.86], [-0.94, 5.34, 43.88], [-11.91, -1.05, 43.88], [-0.31, 7.4, 42.6], [-12.54, -3.11, 42.6], [-1.1, 3.97, 41.45], [-11.75, 0.32, 41.45], [-12.96, 4.33, 40.18], [-12.97, -0.04, 40.18], [-12.36, -1.74, 40.18], [-0.5, 6.03, 40.18], [-11.76, 0.31, 38.91], [-1.09, 3.97, 38.91], [-12.54, -3.11, 37.76], [-0.31, 7.4, 37.76], [-1.53, 2.68, 36.62], [-11.34, -2.75, 36.49], [-0.94, 5.33, 36.43], [-11.92, -1.04, 36.45], [-0.28, 7.38, 35.21], [-12.57, -3.08, 35.21], [-1.17, 3.95, 33.87], [-11.7, 0.33, 33.86], [-9.63, -1.12, 32.88], [-12.98, -0.03, 32.71], [-12.43, -1.74, 32.62], [-0.44, 6.03, 32.65], [-11.83, 0.21, 31.24], [-1.11, 4.11, 31.27]], "relaxed_positions_A": [[-8.71, 0.04, 7.86], [-6.8, 4.37, 7.12], [-10.62, 4.37, 7.12], [-6.52, 2.19, 8.7], [-10.89, 2.19, 8.7], [-8.71, 2.14, 10.29], [-8.71, -2.14, 10.3], [-8.72, 0.0, 11.83], [-8.72, 4.36, 11.83], [-6.54, 4.36, 13.37], [-10.9, 4.36, 13.37], [-6.54, 2.18, 14.92], [-10.9, 2.18, 14.92], [-8.72, 2.18, 16.46], [-8.72, -2.18, 16.46], [-8.72, 0.0, 18.0], [-8.72, 4.36, 18.0], [-6.54, 4.36, 19.54], [-10.9, 4.36, 19.54], [-6.54, 2.18, 21.08], [-10.9, 2.18, 21.08], [-8.72, 2.18, 22.62], [-8.72, -2.18, 22.62], [-8.72, 0.0, 24.16], [-8.72, 4.36, 24.16], [-6.55, 4.4, 25.71], [-10.89, 4.27, 25.69], [-6.54, 2.18, 27.19], [-10.92, 2.12, 27.32], [-8.66, 1.63, 28.8], [-8.83, -2.05, 28.87], [-8.71, 4.12, 29.38], [-13.07, -4.32, 7.86], [-11.16, 0.01, 7.12], [-1.9, 4.37, 7.12], [-10.88, -2.17, 8.7], [-2.18, 2.19, 8.7], [-13.07, -2.22, 10.29], [-13.07, 2.22, 10.3], [0.0, 0.0, 11.83], [0.0, 4.36, 11.83], [-10.9, 0.0, 13.37], [-2.18, 4.36, 13.37], [-10.9, -2.18, 14.92], [-2.18, 2.18, 14.92], [-13.08, -2.18, 16.46], [-13.08, 2.18, 16.46], [-13.08, -4.36, 18.0], [0.0, 4.36, 18.0], [-10.9, 0.0, 19.54], [-2.18, 4.36, 19.54], [-10.9, -2.18, 21.08], [-2.18, 2.18, 21.08], [0.0, 2.18, 22.62], [0.0, 6.54, 22.62], [0.0, 8.72, 24.16], [0.0, 4.36, 24.16], [-10.92, -0.02, 25.7], [-2.16, 4.38, 25.7], [-10.92, -2.24, 27.18], [-2.15, 2.23, 27.32], [-13.0, -2.5, 28.87], [-0.06, 6.85, 28.88], [-13.05, -0.01, 29.54], [-4.35, 4.4, 7.86], [-2.44, 0.01, 7.12], [-6.26, 0.01, 7.12], [-2.16, 6.55, 8.7], [-6.54, -2.17, 8.7], [-4.35, 6.5, 10.29], [-4.35, 2.22, 10.3], [-4.36, 4.36, 11.83], [-4.36, 0.0, 11.83], [-2.18, 0.0, 13.37], [-6.54, 0.0, 13.37], [-2.18, 6.54, 14.92], [-6.54, -2.18, 14.92], [-4.36, 6.54, 16.46], [-4.36, 2.18, 16.46], [-4.36, 4.36, 18.0], [-4.36, 0.0, 18.0], [-2.18, 0.0, 19.54], [-6.54, 0.0, 19.54], [-2.18, 6.54, 21.08], [-6.54, 6.54, 21.08], [-4.36, 6.54, 22.62], [-4.36, 2.18, 22.62], [-4.36, 4.36, 24.16], [-4.36, 0.0, 24.16], [-2.19, 0.08, 25.7], [-6.52, -0.04, 25.71], [-2.15, 6.6, 27.19], [-6.53, 6.54, 27.35], [-4.24, 6.38, 28.86], [-4.42, 2.71, 28.81], [-4.32, 0.21, 29.37], [-4.47, 0.82, 48.73], [-1.89, 1.33, 48.73], [-3.18, 5.43, 47.35], [-3.18, 1.07, 47.54], [-2.64, -0.68, 47.51], [-3.71, 2.82, 47.5], [-1.97, 1.38, 46.22], [-4.38, 0.75, 46.22], [-2.77, 6.72, 44.97], [-3.58, 4.14, 44.97], [-4.81, -0.56, 43.77], [-1.54, 7.06, 43.71], [-4.23, 2.09, 43.73], [-2.12, 0.05, 43.73], [-3.6, 4.14, 42.45], [-2.75, 6.71, 42.45], [-4.39, 0.72, 41.3], [-1.97, 1.42, 41.3], [-3.18, 5.43, 40.03], [-3.18, 1.07, 40.03], [-2.57, -0.64, 40.03], [-3.79, 2.78, 40.03], [-1.97, 1.42, 38.76], [-4.38, 0.72, 38.75], [-2.75, 6.71, 37.6], [-3.6, 4.15, 37.6], [-4.81, -0.56, 36.38], [-1.54, 7.06, 36.32], [-4.23, 2.09, 36.31], [-2.13, 0.05, 36.34], [-3.6, 4.15, 35.07], [-2.77, 6.71, 35.07], [-4.43, 0.66, 33.84], [-1.96, 1.37, 33.91], [-13.0, 4.34, 32.38], [-3.17, 1.01, 32.64], [-2.59, -0.71, 32.62], [-3.79, 2.71, 32.6], [-1.99, 1.36, 31.38], [-4.42, 0.57, 31.34], [-7.74, -2.45, 48.73], [-5.16, 6.78, 48.73], [-6.45, 2.16, 47.35], [-6.45, 6.52, 47.54], [-5.91, 4.77, 47.51], [-6.98, -0.45, 47.5], [-5.24, 6.83, 46.22], [-7.65, -2.52, 46.22], [-6.04, 3.45, 44.97], [-6.85, 0.87, 44.97], [-8.08, 4.89, 43.77], [-4.81, 3.79, 43.71], [-7.5, -1.18, 43.73], [-5.39, 5.5, 43.73], [-6.87, 0.87, 42.45], [-6.02, 3.44, 42.45], [-7.66, 6.17, 41.3], [-5.24, 6.87, 41.3], [-6.45, 2.16, 40.03], [-6.45, 6.52, 40.03], [-5.84, 4.81, 40.03], [-7.06, -0.49, 40.03], [-5.24, 6.87, 38.76], [-7.65, 6.17, 38.75], [-6.02, 3.44, 37.6], [-6.87, 0.88, 37.6], [-8.09, 4.89, 36.37], [-4.82, 3.8, 36.34], [-7.49, -1.17, 36.34], [-5.4, 5.5, 36.38], [-6.84, 0.9, 35.1], [-6.06, 3.45, 35.09], [-7.71, -2.51, 34.07], [-5.25, 6.81, 34.14], [-3.24, 5.41, 32.59], [-6.45, 6.53, 32.84], [-5.88, 4.79, 32.77], [-7.04, -0.44, 32.8], [-5.18, 6.92, 31.69], [-7.65, -2.53, 31.61], [-11.01, 3.0, 48.73], [-8.43, 3.51, 48.73], [-9.72, -1.11, 47.35], [-9.72, 3.25, 47.54], [-9.18, 1.5, 47.51], [-10.25, 5.0, 47.5], [-8.51, 3.56, 46.22], [-10.92, 2.93, 46.22], [-9.31, 0.18, 44.97], [-10.12, -2.4, 44.97], [-11.35, 1.62, 43.77], [-8.08, 0.52, 43.71], [-10.77, 4.26, 43.73], [-8.66, 2.23, 43.73], [-10.14, -2.4, 42.45], [-9.29, 0.17, 42.45], [-10.93, 2.9, 41.3], [-8.5, 3.6, 41.3], [-9.72, -1.11, 40.03], [-9.72, 3.25, 40.03], [-9.11, 1.54, 40.03], [-10.33, 4.96, 40.03], [-8.51, 3.6, 38.76], [-10.92, 2.9, 38.75], [-9.29, 0.17, 37.6], [-10.14, -2.39, 37.6], [-11.35, 1.63, 36.33], [-8.08, 0.53, 36.33], [-10.77, 4.27, 36.32], [-8.67, 2.24, 36.33], [-10.13, -2.37, 35.07], [-9.3, 0.2, 35.06], [-10.95, 2.95, 33.89], [-8.48, 3.64, 33.85], [-6.45, 2.17, 32.67], [-9.75, 3.32, 32.63], [-9.12, 1.62, 32.56], [-10.32, 5.04, 32.64], [-8.49, 3.79, 31.34], [-10.92, 3.0, 31.36], [-1.2, 4.08, 48.73], [-11.7, 0.24, 48.73], [-12.99, 4.34, 47.35], [-12.99, -0.02, 47.54], [-12.45, -1.77, 47.51], [-0.44, 6.09, 47.5], [-11.78, 0.29, 46.22], [-1.11, 4.02, 46.22], [-12.58, -3.09, 44.97], [-0.31, 7.41, 44.97], [-1.54, 2.71, 43.77], [-11.35, -2.75, 43.71], [-0.96, 5.35, 43.73], [-11.93, -1.04, 43.73], [-0.33, 7.41, 42.45], [-12.56, -3.1, 42.45], [-1.12, 3.99, 41.3], [-11.77, 0.33, 41.3], [-12.99, 4.34, 40.03], [-12.99, -0.02, 40.03], [-12.38, -1.73, 40.03], [-0.52, 6.05, 40.03], [-11.78, 0.33, 38.76], [-1.11, 3.99, 38.75], [-12.56, -3.1, 37.6], [-0.33, 7.42, 37.6], [-1.54, 2.69, 36.34], [-11.36, -2.74, 36.32], [-0.95, 5.35, 36.31], [-11.95, -1.02, 36.33], [-0.31, 7.42, 35.07], [-12.59, -3.08, 35.07], [-1.17, 3.98, 33.82], [-11.71, 0.33, 33.8], [-9.66, -1.08, 32.53], [-12.99, -0.02, 32.63], [-12.45, -1.72, 32.59], [-0.45, 6.05, 32.63], [-11.83, 0.23, 31.22], [-1.12, 4.1, 31.25]], "largest_force_eV_per_A": 0.068}, "notes_on_the_results": {"warnings": ["Alone, the slab of AlSb has states deep in its gap, as a face that isn't fully reconstructed does. Its bare levels, the dipole and the work may therefore be far from a real surface's, and so may the line-up where the crystals hardly bond.", "Alone, the slab of AlSb has rearranged, moving an atom of Al by 1.6 Å. Its bare levels are that slab's, and the work is measured against it."]}, "run_times": ["structure search with the learned potential PET-MAD and D3 (256 atoms): 951 s on 16 vCPUs (Intel Xeon).", "r²SCAN+rVV10 potentials and edges of a bulk crystal in our DFT code, 2 runs (2 to 8 atoms): 5 to 8 s each on 16 vCPUs (AMD EPYC).", "HSE06 band edges of a bulk crystal in our DFT code, 2 runs (2 to 8 atoms): 10 to 15 s each on 16 vCPUs (AMD EPYC, Intel Xeon).", "r²SCAN+rVV10 relaxation of a slab in our DFT code, 6 runs (96 to 256 atoms): 83 to 3,829 s each on 16 vCPUs (AMD EPYC, Intel Xeon).", "r²SCAN+rVV10 single point of a slab in our DFT code, 2 runs (256 atoms): 311 to 409 s each on 60 vCPUs (Intel Xeon).", "r²SCAN+rVV10 single point of a slab in our DFT code, 3 runs (96 to 160 atoms): 109 to 146 s each on 16 vCPUs (Intel Xeon)."]}